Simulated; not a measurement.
{"property": "nucleation of a metal on a surface: a small cluster, flat against heaped", "metal": "Au", "atoms": 3, "substrate": "θ-TaN(0001), with a full layer of NH in the places of the next N", "series": ["Au clusters on θ-TaN(0001), with a full layer of NH in the places of the next N, by the number of atoms", "Clusters of 3 atoms on θ-TaN(0001), with a full layer of NH in the places of the next N, by the metal", "Clusters of 3 Au atoms, by the substrate"], "slab": "The slab was cut from the bulk crystal, with 7 atomic layers, and Ta outermost on both sides before its top was covered. The lowest 3 are held at the bulk's places. Its cell has 108 atoms. θ-TaN has the structure of WC, and isn't the usual hexagonal phase, ε. Barrier films are mostly cubic or amorphous. The full, ordered layer is an idealised ending.", "method": "Plane-wave PAW DFT, with a dipole correction, a 3×3 k-mesh and 0.15 eV of Gaussian smearing, from which the energies are extrapolated to none. PBEsol (cutoff 510 eV) chose the structures. r²SCAN+rVV10 (510 eV) and RPBE (510 eV) relaxed those again wherever they give a value, with no wider search. All are on r²SCAN+rVV10's lattice. In the DFT code each final energy had a search for lower electronic states with collinear spins, which doesn't try every magnetic order. There is no spin–orbit, zero-point or thermal term, and no vibrations were calculated. The free atom is in each method's lowest state, which needn't be the real atom's.", "search": "The learned potentials PET-MAD-S v1.6.0 and PET-OMat-S v1.0.0 (with D3) and a third one relaxed 370 random, grown and altered starts, and any that split or came within 4.3 Å of its periodic image was dropped. PBEsol at 450 eV on a 2×2 k-mesh shifted off Γ began to relax 18 of their low structures, and went on with 8, of which 4 had the full settings. A potential also chose some of the relaxations' steps, but every structure here ends on DFT's own forces (at most 0.06 eV/Å, or 0.08 in the other relaxed methods). In r²SCAN+rVV10 the lone adatom is a lower one, at another site or spin than the one that is printed, from a separate search for its diffusion in the same cell. The clusters had no such search, so that is left out of the agreement on the binding's sign.", "definitions": "A cluster is heaped if an atom sits on top of others, or stands over 1.2 Å above one and clearly further from the slab, so an upright one counts. Any other is called flat, and can be tilted, puckered or even three-dimensional. Either may be a saddle. One under which a bond of the slab has parted counts apart, as reacted. Reactions, alloying and defects weren't searched for. But for their difference, the energies are of the lower of flat and heaped, and a positive binding is a gain.", "known_errors": "This method missed our own marks against measurements. In r²SCAN+rVV10, dimers' binding on metals had a median error of 47% (0.09 eV; always guessing the measured median gives 34%), too strong in 6 of 14, with the right sign in 10 of 11 changes over 0.1 eV. Lone atoms' binding, nearly all on metals, had a median error of 26% (0.53 eV; always guessing the measured median gives 15%), too strong in 21 of 26, with the right sign in 48 of 62 changes over 0.1 eV. Whether the flat cluster of six is the lower gave the observed wetting in 50 of 59 pairs, and wrongly said 'wets' in 9 and 'does not wet' in 0, while guessing that metals alone are wetted gets 50. No nitride, silica or passivated face was among these. A search of twice the effort from another seed, on 25 random pairs of this sort, ended over 0.1 eV lower for 8 of 129 structures and as much higher for 1 (by at most 1.2 eV, or 11% of that one's binding against free atoms). It found 6 forms that the first hadn't, and missed 3. With a denser mesh (and a metal one layer thicker) or a wider sheet, the binding per atom of 12 clusters of four against free atoms moved by at most 0.09 eV (2%). Heaped less flat moved by at most 0.11 eV (10% of its mean size), but for one case whose new search missed the lowest heap, by 2.0 eV.", "doubts": ["Some of these results are doubtful; see the notes after them."], "energies_eV": {"heaped less flat, for the whole cluster (positive if flat is lower)": {"PBEsol": 0.4, "r²SCAN+rVV10": 0.57, "RPBE": 0.8}, "binding per atom, against lone adatoms": {"PBEsol": 0.76, "r²SCAN+rVV10": 0.81, "RPBE": 0.72}, "binding of the last atom, against a lone adatom": {"PBEsol": 1.15, "r²SCAN+rVV10": 1.27, "RPBE": 1.21}, "energy per atom over the bulk metal": {"PBEsol": 1.62, "r²SCAN+rVV10": 1.64, "RPBE": 0.97}, "binding per atom, against free atoms": {"PBEsol": 2.12, "r²SCAN+rVV10": 2.18, "RPBE": 1.48}}, "agreement_on_the_sign": {"heaped less flat, for the whole cluster (positive if flat is lower)": "all 3 methods agree", "binding per atom, against lone adatoms": "all 2 methods agree"}, "structures_in_PBEsol": {"surface_cell_ang": [[10.15, 0.0], [-5.07, 8.79]], "flat": {"shape": "a line", "raised_atoms": 0, "distances_between_neighbours_ang": [2.53, 2.53], "each_atom's_nearest_in_the_slab_ang": ["H 2.25", "H 2.28, H 2.53", "H 2.28, H 2.51"], "heights_over_the_clean_slab's_highest_atom_but_H_ang": [2.97, 2.99, 2.99], "largest_move_of_a_slab_atom_but_H_ang": 0.03, "bader_charge_e": -0.65, "atoms'_Hirshfeld_moments_muB": [0.0, 0.0, 0.0], "moment_of_the_cell_muB": 0.0, "work_function_eV": 5.22, "binding_within_the_cluster_lifted_off_and_frozen_eV": 4.06, "binding_of_that_frozen_cluster_to_the_slab_eV": 2.28, "distance_to_its_periodic_image_ang": 6.3, "atoms_from_its_middle_ang": ["Au 0.01 0.00 -0.01", "Au -0.02 2.53 0.01", "Au 0.01 -2.53 0.01"], "nearest_slab_atoms_ang": ["H 1.09 -0.04 -1.98", "H 1.10 -2.88 -1.97", "H 1.10 2.82 -1.97", "H -1.16 -1.53 -1.98", "H -1.17 1.46 -1.98", "H -1.26 4.26 -1.97", "H -1.27 -4.34 -1.97", "N 1.23 -0.04 -3.02", "N 1.23 2.90 -3.00", "N 1.23 -2.97 -3.00"]}, "heaped": {"shape": "planar", "raised_atoms": 1, "distances_between_neighbours_ang": [2.56, 2.66, 2.67], "each_atom's_nearest_in_the_slab_ang": ["H 3.91", "N 2.10, H 2.33, H 2.38", "H 2.21, H 2.54"], "heights_over_the_clean_slab's_highest_atom_but_H_ang": [4.38, 1.84, 2.84], "largest_move_of_a_slab_atom_but_H_ang": 0.15, "bader_charge_e": -0.19, "atoms'_Hirshfeld_moments_muB": [0.0, 0.0, 0.0], "moment_of_the_cell_muB": 0.0, "work_function_eV": 4.32, "binding_within_the_cluster_lifted_off_and_frozen_eV": 4.16, "binding_of_that_frozen_cluster_to_the_slab_eV": 1.79, "distance_to_its_periodic_image_ang": 7.7, "atoms_from_its_middle_ang": ["Au 0.26 -0.57 1.36", "Au 0.47 -0.80 -1.18", "Au -0.73 1.37 -0.18"], "nearest_slab_atoms_ang": ["N 1.13 -1.81 -2.90", "H -1.33 2.51 -1.97", "H 1.88 -2.26 -2.32", "H -1.65 -0.11 -2.03", "H 1.13 1.41 -2.01", "N -1.49 -0.25 -3.04", "N 1.16 1.27 -3.03", "Ta 0.30 -0.27 -4.21", "H -1.40 -3.17 -2.01", "N -1.40 2.66 -3.03", "H 3.67 -0.25 -2.01"]}}, "lone_adatom": {"binding_against_the_free_atom_eV": {"PBEsol": 1.36, "r²SCAN+rVV10": 1.36, "RPBE": 0.77}, "in_PBEsol": {"each_atom's_nearest_in_the_slab_ang": ["H 2.21, H 2.21, H 2.22"], "heights_over_the_clean_slab's_highest_atom_but_H_ang": [2.7], "largest_move_of_a_slab_atom_but_H_ang": 0.03, "bader_charge_e": -0.5, "atoms'_Hirshfeld_moments_muB": [0.0], "moment_of_the_cell_muB": 0.0, "work_function_eV": 4.64}}, "free_atom's_unpaired_electrons": {"PBEsol": 1.0, "r²SCAN+rVV10": 1.0, "RPBE": 1.0}, "bulk_metal_cohesive_energy_eV": {"PBEsol": 3.73, "r²SCAN+rVV10": 3.82, "RPBE": 2.46}, "clean_slab_in_PBEsol": {"work_function_eV": 2.85}, "other_runs": "Those of the lone adatom, the clean slab and the other references are in this pair's record of two atoms, and each smaller cluster's in its own.", "notes_on_the_results": {"doubts": ["The lone adatom is only metastable. A separate search found one that stretches or opens a bond of the surface, and is more strongly bound by 0.68 eV in r²SCAN+rVV10 (33% of its binding) and 0.29 eV in RPBE (27% of its binding).", "The program questioned the state or energy of the flat cluster in r²SCAN+rVV10 (unconfirmed_state), the heaped cluster in r²SCAN+rVV10 (lower_energy_magnetic_state, unconfirmed_state) and the clean slab in r²SCAN+rVV10 (lower_energy_magnetic_state).", "The clean slab is magnetic in r²SCAN+rVV10, which may be an artefact, and the energies there include whatever of that magnetism the metal quenches."]}, "run_times": ["relaxations with a learned potential, and not DFT, 4 runs (111 atoms): 1 to 17 s each on one shared H100.", "search for a cluster's structures on the learned potential PET-MAD-S v1.6.0 (111 atoms): 401 s on 8 vCPUs (Intel Xeon).", "search for a cluster's structures on the learned potential PET-OMat-S v1.0.0 (111 atoms): 271 s on 8 vCPUs (Intel Xeon).", "PBEsol points of a first look at a cluster, in the DFT code, 5 runs (111 atoms): 85 to 383 s each on 8 vCPUs (AMD EPYC, AMD EPYC 9755, Intel Xeon).", "PBEsol points of a first look at a cluster (first steps chosen on PET-MAD-S v1.6.0, corrected to them), in the DFT code, 5 runs (111 atoms): 98 to 174 s each on 8 vCPUs (AMD EPYC, Intel Xeon).", "PBEsol points of a first look at a cluster (first steps chosen on PET-OMat-S v1.0.0, corrected to them), in the DFT code, 8 runs (111 atoms): 97 to 390 s each on 8 vCPUs (AMD EPYC, AMD EPYC 9755, Intel Xeon).", "PBEsol points that relax a cluster (first steps chosen on PET-OMat-S v1.0.0, corrected to them), in the DFT code, 2 runs (111 atoms): 154 to 172 s each on 8 vCPUs (AMD EPYC, Intel Xeon).", "PBEsol points that relax a cluster (first steps chosen on PET-MAD-S v1.6.0, corrected to them), in the DFT code (111 atoms): 271 s on 8 vCPUs (AMD EPYC).", "PBEsol points that relax a cluster, with the search for lower states (first steps chosen on PET-MAD-S v1.6.0, corrected to them), in the DFT code, 2 runs (111 atoms): 440 to 884 s each on 32 vCPUs (AMD EPYC, AMD EPYC 9755).", "PBEsol points that relax a cluster, with the search for lower states (first steps chosen on PET-OMat-S v1.0.0, corrected to them), in the DFT code (111 atoms): 588 s on 32 vCPUs (Intel Xeon).", "PBEsol points that relax a cluster, with the search for lower states, in the DFT code (111 atoms): 1,096 s on 32 vCPUs (AMD EPYC 9755).", "r²SCAN+rVV10 points that relax a cluster, with the search for lower states (first steps chosen on PET-MAD-S v1.6.0, corrected to them), in the DFT code, 2 runs (111 atoms): 9,374 to 12,649 s each on 32 vCPUs (AMD EPYC 9755, Intel Xeon).", "RPBE points that relax a cluster, with the search for lower states (first steps chosen on PET-MAD-S v1.6.0, corrected to them), in the DFT code, 2 runs (111 atoms): 1,820 to 2,172 s each on 32 vCPUs (Intel Xeon).", "PBEsol single points of a cluster lifted off its slab, with the search for lower states, in the DFT code, 2 runs (3 atoms): 20 to 23 s each on 8 vCPUs (AMD EPYC 9755)."]}